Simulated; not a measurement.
{"formula": "V2Ni12P7", "space_group": "P-6", "property": "magnetic ground state among collinear orders", "method": {"name": "r²SCAN", "program": "dft", "known_error": "On metals of V to Ni other than oxides and halides in our tests, it told rightly whether a magnet has a net moment or is an antiferromagnet in 82 of 96, made strong magnets' net moments 14% too large on average, and gave moments to 13 of 22 that have no magnetic order. Its competing phases and elements may have used any of our builds. Put on one zero, their energies agreed within 0.13 meV per atom in nine of ten, but about one magnetic run in fifty ended in another state."}, "notes": ["The moments are spins alone, and a site's is that within a sphere whose radius is about 0.4 of its atom's shortest bond.", "A label such as V1 counts that element's sites, in the structure's order.", "Plain r²SCAN's moments in the antiferromagnetic metals that we tested were about right where the measured ones are large, but 1 to 2 μB too high where those are about 2 μB or less. Plain r²SCAN also gives moments, small or large, to many metals that have no magnetic order."], "caution": "Some of these results are doubtful; see the notes after them.", "structure": {"cell": {"a": 8.913, "c": 3.458}, "sites": [["V", "1a", 0, 0, 0], ["V", "1d", "1/3", "2/3", 0.5], ["Ni", "3j", 0.0994, 0.3944, 0], ["Ni", "3j", 0.3904, 0.2192, 0], ["Ni", "3k", 0.0542, 0.7712, 0.5], ["Ni", "3k", 0.5344, 0.1129, 0.5], ["P", "1e", "2/3", "1/3", 0], ["P", "3j", 0.0892, 0.6281, 0], ["P", "3k", 0.247, 0.0431, 0.5]], "relaxed_in": "r²SCAN", "starting_structure": "a guess, made by putting other elements into a known structure and scaling its cell"}, "values": {"magnetic_order": "antiferromagnetic", "kind_of_order_is_decided_in_this_method": true, "net_moment_μB_per_formula_unit": 0.0, "site_moments_μB": {"V1": [1.9, -1.9, 1.82, -1.82], "V2": [2.01, -2.01, 1.94, -1.94], "Ni1": [0.06, -0.06, 0.0], "Ni2": [0.02, -0.02], "Ni3": [0.05, -0.05, 0.01, -0.01]}, "list_of_orders": [{"order": "the ground state's order (spins opposed in half of the V1–V1 pairs at 3.47 Å, half of the V2–V2 pairs at 3.47 Å and 1/4 of the V1–V2 pairs at 5.42 Å)", "energy_meV_per_magnetic_atom": -2.8}, {"order": "spins opposed in all of the V1–V1 pairs at 3.47 Å, all of the V2–V2 pairs at 3.47 Å and half of the V1–V2 pairs at 5.42 Å", "energy_meV_per_magnetic_atom": -0.4}, {"order": "parallel spins", "energy_meV_per_magnetic_atom": 0}]}, "ground_state": {"method": "r²SCAN", "program": "dft", "energy_above_hull_meV_per_atom": 25}, "notes_on_the_results": {"notes": ["By their coarse meshes of k-points, the list's energies can be several meV off.", "Spins are opposed in half of the V1–V1 pairs at 3.46 Å and in half of the V2–V2 pairs at 3.46 Å.", "This is the lowest state found from eight collinear starts. The list's distances and energies, per V, are from rougher runs with fewer k-points, on the structure relaxed from parallel spins. With the two compared states relaxed and with the full k-points, this state lies 15.5 meV per V below parallel spins. The list leaves out further states, from +2.3 up.", "In its magnetic order, a distortion shifts atoms by up to 0.08 Å, which is averaged out in the structure that is given."]}}